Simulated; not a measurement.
{"film": "amorphous In–Ga–Zn oxide (In:Ga:Zn = 10:1:1)", "defect": "an oxygen vacancy", "series": "Oxygen vacancies in amorphous In–Ga–Zn oxide (In:Ga:Zn = 10:1:1), from site to site", "method": "Plane-wave PAW DFT in our DFT code, at the one k-point (¼, ¼, ¼) and at the film's own fixed lattice. r²SCAN found the structures, with the middle of a smooth cutoff at 330 eV in the searches and then at 540 eV. HSE06, DD-PBE0 and HISS are single points at those structures, at 510 eV. DD-PBE0 has 1/ε∞ = 0.25 of exact exchange, by the film's calculated ε∞, and HISS is a double range-separated hybrid. An even number of electrons was relaxed without spin, and then tested for a lower magnetic state in r²SCAN, but in the hybrids only at saddles with a narrow gap. \"HSE06, relaxed\" is no single point, but has each structure converged again in HSE06. At each charge DFT relaxed starting structures about the site, and for a full shell that stayed there a learned potential proposed more. The lowest form at the site was taken, which needn't be the lowest in the cell. Where hops were searched, it then settled, step by step, into any lower minimum that it reaches with its electrons kept, either over less than 0.2 eV or, if that minimum is no hop away, by a way no higher than its lowest hop. Values are for the settled form unless they say otherwise. A vacancy lies at that O site of the perfect film which is left over when all O are matched to those by the least movement, so it can move while trapped electrons stay on some of the same metals. An ionised one often settles at another site, and its main level then includes that move. Annealing, which wasn't done, would let an ionised one find lower sites and the glass close up further about it, and so raise its levels. A hop moves an O or H by over 1.5 Å to another site, or changes what an H is bonded to. It keeps any trapped electrons at every minimum and saddle on its way, and in r²SCAN has a barrier back of at least 0.15 eV. Its barrier is r²SCAN's highest saddle over the start, with no zero-point energy or correction for images. Where it has several, those within 0.1 eV of that one were tested too, and some lower ones, as where its prefactor is large. Its rate adds the waiting time over any of them that lengthens the wait by a quarter or more in some method. An untested one may still be the slowest. A rate is along that one way, and counts no time in any minimum but the start. A hop's end may fall further. A single hop may be undone, so these aren't the activation energies of diffusion. Climbing-image nudged elastic bands (NEBs) ran towards the likeliest neighbouring minima. A saddle was sought at each hump, and any that converged was relaxed down both sides, until saddles, or NEBs with no hump, joined the two ends, or a few rounds had run. The lowest hops found are given, with each sort of end in turn. Rates are from harmonic transition-state theory with quantum modes and no thermal expansion, times Skodje and Truhlar's tunnelling factor for a parabolic barrier. A prefactor is one saddle's rate divided by exp(−barrier/kT), so it includes the zero-point energy, which the barrier leaves out. Every method's rate has r²SCAN's prefactor, in which any other mode within 15 cm⁻¹ of zero counts as 15. The modes are the whole cell's, at the lower cutoff. Structures and charges are r²SCAN's. In, Ga and Zn count as bonded to O within 2.65, 2.35 and 2.5 Å, and to H within 2.45, 2.2 and 2.25. A bond to O is broken or made if it passes that by 0.15 Å on both sides. Coordinates are in Å from the O, the vacant site, the H or the middle of two H.", "film's_making": "The film is modelled by 7 cubic, periodic and stoichiometric cells of 177 atoms, with no surface and no hydrogen of their own. A learned potential cooled each from a melt, at 30 K/ps from 1,900 to 700 K, at no pressure. Most compositions were cooled more slowly, but those like this one then tend to crystallise. 1 more of this film's cells was dropped for beginning to crystallise. r²SCAN relaxed the cells to zero pressure, though a cube keeps a shear stress of about 1 GPa, and aged them: it put a vacancy (neutral, and +2) or a proton at each O, or a hydride beside each metal atom, relaxed, undid that and relaxed again, and kept any form that was over 0.04 eV lower with no O–O or metal–metal bond. A wider search can still find lower ones. A sputtered or ALD film isn't made so, and its structure may differ.", "known_errors": "At 34 sites r²SCAN's search was repeated with twice the effort and another seed. Of their 50 lowest barriers, 37 stayed within 0.05 eV. The rest moved by a median of 24%, and three several-fold, mostly as the defect began in another form. At the full cutoff and with opposite finite differences, 12 hops' r²SCAN prefactors moved by 0.08 of a decade (root mean square; 20%), but the harmonic approximation itself wasn't tested. Converged again in cells eight times as large, in r²SCAN at the lower cutoff, 61 barriers moved by 0.10 eV (root mean square; 12% of their mean), and most where the defect rearranges the film widely. Nine more had saddles whose filled level lay over r²SCAN's conduction edge or within 0.3 eV of it, and at least four of those ionised. Even with their electrons kept at the defect, the nine fell by 25% on average (17% in HSE06 at those structures), and two by over 75%. At the same structures, 31 r²SCAN barriers differed in VASP by 0.05 eV (root mean square; 6%). Against the RPA at the same structures, 36 barriers of defects with H were on average 12% lower in r²SCAN, and 7 to 8% in HSE06 and DD-PBE0, while HISS's scattered by 12%. For 24 of bare vacancies, the root mean square difference was 5% in HSE06 and DD-PBE0, 10% in r²SCAN and 14% in HISS. ", "lab_check": "We found no measured barrier or rate that is known to be this defect's, so these values are unchecked. Models of films' anneals and transistors' drift that were built on like calculations have missed their tests against measurements.", "cell": {"atoms": "In60 Ga6 Zn6 O105", "side_Å": 13.24, "film's_density_g/cm³": 6.57}, "site": "cell 3, site 85 (In3), an O that was chosen at random, apart from its cell's others, but its defect then led to a lower form of the cell, in which it needn't be a typical one", "charges": [{"charge": "+2", "start": {"vacant_O_site_in_the_perfect_film,_which_isn't_the_chosen_one": {"its_metals_(and_how_many_O_each_has)": "In at 2.13 Å (5 O), In at 2.14 Å (5 O), In at 2.16 Å (5 O), In at 2.22 Å (6 O)", "Bader_charge_e": -1.27, "electron's_potential_energy_over_the_mean_at_O_eV": -0.06}}, "search": "24 relaxations at neighbouring places, 59 NEBs and 63 saddles", "hops": [{"hop": "the vacancy moves", "saddles_on_the_way": 3, "at_the_highest": "a rearrangement on the way", "film's_change": {"furthest_move": "O by 1.50 Å", "move_over_0.5_Å": "7 O, 1 In and 1 Zn", "bonds_broken": "5 In–O and 2 Zn–O", "bonds_made": "7 In–O"}, "saddle": {"its_unstable_mode_moves_most": "O", "moving_O's_metals": "In at 2.03 Å (4 O), In at 2.12 Å (5 O), In at 2.16 Å (6 O)", "atoms_within_3.5_Å_of_the_moving_O_xyz": "O 0.00 0.00 0.00; In -1.85 -0.12 -0.84; In 1.37 1.05 -1.22; In 1.17 -0.55 1.74; O 1.91 1.38 1.09; O 0.06 0.39 -2.73; In 1.11 -2.54 -0.96; In 0.22 2.72 1.14; O -0.04 -2.38 1.79; O 2.57 -1.74 0.23; O -2.65 -1.79 0.26; O -2.92 1.41 0.09; O 1.06 3.13 -0.93; O -0.73 -3.26 -0.98"}, "end": {"metals_about_the_emptied_site": "In4"}, "end_over_the_start_eV": {"r²SCAN": 0.28, "HSE06": 0.31, "DD-PBE0": 0.31, "HISS": 0.31, "HSE06, relaxed": 0.3}, "barrier_eV": {"r²SCAN": 0.49, "HSE06": 0.52, "DD-PBE0": 0.52, "HISS": 0.53, "HSE06, relaxed": 0.53}, "barrier's_range_across_methods": {"eV": 0.04, "percent_of_their_mean": 8}, "notes": ["It has no rates, as the start or the saddle has another imaginary mode, or the saddle none."]}, {"hop": "the vacancy moves", "saddles_on_the_way": 6, "film's_change": {"furthest_move": "O by 2.74 Å", "move_over_0.5_Å": "17 O, 2 In and 2 Ga", "bonds_broken": "9 In–O, 2 Ga–O and 2 Zn–O", "bonds_made": "14 In–O and 1 Ga–O"}, "saddle": {"its_unstable_mode_moves_most": "O", "moving_O's_metals": "In at 2.04 Å (5 O), In at 2.14 Å (5 O), In at 2.18 Å (6 O), In at 2.49 Å (6 O)", "atoms_within_3.5_Å_of_the_moving_O_xyz": "O 0.00 0.00 0.00; In -1.64 -0.56 -1.08; In 1.54 0.66 -1.34; In 1.22 -0.88 1.58; In 0.38 2.21 1.07; O 2.16 0.98 0.87; O 0.18 -0.11 -2.79; O -0.30 0.27 2.77; O -2.77 0.86 -0.02; O 1.24 2.70 -1.11; In -2.39 0.63 2.03; O -2.40 -2.26 0.12; O 0.17 -2.78 1.82; O 2.61 -2.09 0.21", "imaginary_wavenumber_cm⁻¹": 48}, "end": {"metals_about_the_emptied_site": "In2GaZn"}, "end_over_the_start_eV": {"r²SCAN": -0.28, "HSE06": -0.24, "DD-PBE0": -0.25, "HISS": -0.39, "HSE06, relaxed": -0.19}, "barrier_eV": {"r²SCAN": 0.98, "HSE06": 1.1, "DD-PBE0": 1.1, "HISS": 1.21, "HSE06, relaxed": 1.13}, "barrier's_range_across_methods": {"eV": 0.23, "percent_of_their_mean": 21}, "zero-point_change_eV": -0.01, "rates": {"100 °C": {"prefactor_THz": 1.5, "log10_of_the_rate_per_second": {"r²SCAN": -1.1, "HSE06": -2.7, "DD-PBE0": -2.7, "HISS": -4.2, "HSE06, relaxed": -3.0}, "range_in_decades": 3.1}, "250 °C": {"prefactor_THz": 1.5, "log10_of_the_rate_per_second": {"r²SCAN": 2.7, "HSE06": 1.5, "DD-PBE0": 1.6, "HISS": 0.5, "HSE06, relaxed": 1.3}, "range_in_decades": 2.2}, "400 °C": {"prefactor_THz": 1.5, "log10_of_the_rate_per_second": {"r²SCAN": 4.8, "HSE06": 3.9, "DD-PBE0": 3.9, "HISS": 3.1, "HSE06, relaxed": 3.8}, "range_in_decades": 1.7}}}, {"hop": "the vacancy moves", "saddles_on_the_way": 5, "film's_change": {"furthest_move": "O by 2.87 Å", "move_over_0.5_Å": "8 O, 1 In and 1 Zn", "bonds_broken": "7 In–O, 1 Ga–O and 2 Zn–O", "bonds_made": "8 In–O and 1 Ga–O"}, "saddle": {"its_unstable_mode_moves_most": "O", "moving_O's_metals": "In at 2.02 Å (5 O), In at 2.03 Å (4 O), Zn at 2.20 Å (5 O)", "atoms_within_3.5_Å_of_the_moving_O_xyz": "O 0.00 0.00 0.00; In -0.86 -0.39 1.79; In -0.27 1.15 -1.66; Zn 2.10 -0.52 -0.37; O 1.31 -2.21 0.20; O 1.68 0.69 -2.00; O -2.49 0.85 0.82; In -0.32 -2.58 -0.93; O 2.96 0.09 1.22; O -1.92 0.38 -2.59; O -0.65 3.08 -1.03; O -1.78 -2.28 1.69; O 0.55 -1.67 2.88; In -1.71 2.80 0.95; O 0.23 -2.02 -2.83", "imaginary_wavenumber_cm⁻¹": 117}, "end": {"metals_about_the_emptied_site": "In3Zn"}, "end_over_the_start_eV": {"r²SCAN": 0.62, "HSE06": 0.68, "DD-PBE0": 0.68, "HISS": 0.67, "HSE06, relaxed": 0.72}, "barrier_eV": {"r²SCAN": 1.12, "HSE06": 1.2, "DD-PBE0": 1.2, "HISS": 1.27, "HSE06, relaxed": 1.23}, "barrier's_range_across_methods": {"eV": 0.15, "percent_of_their_mean": 13}, "zero-point_change_eV": 0.02, "rates": {"100 °C": {"prefactor_THz": 0.041, "log10_of_the_rate_per_second": {"r²SCAN": -4.5, "HSE06": -5.6, "DD-PBE0": -5.6, "HISS": -6.5, "HSE06, relaxed": -6.0}, "range_in_decades": 2.1}, "250 °C": {"prefactor_THz": 0.044, "log10_of_the_rate_per_second": {"r²SCAN": -0.1, "HSE06": -0.9, "DD-PBE0": -0.9, "HISS": -1.6, "HSE06, relaxed": -1.2}, "range_in_decades": 1.5}, "400 °C": {"prefactor_THz": 0.045, "log10_of_the_rate_per_second": {"r²SCAN": 2.3, "HSE06": 1.7, "DD-PBE0": 1.7, "HISS": 1.1, "HSE06, relaxed": 1.4}, "range_in_decades": 1.2}}}]}, {"charge": "0", "start": {"vacant_O_site_in_the_perfect_film": {"its_metals_(and_how_many_O_each_has)": "In at 2.06 Å (5 O), In at 2.10 Å (5 O), In at 2.22 Å (6 O)", "Bader_charge_e": -1.29, "electron's_potential_energy_over_the_mean_at_O_eV": 0.05}, "trapped_electrons": {"of_the_highest_filled_level": "In with 3 O has 22% (and gains 0.75 e), In with 4 O has 12% (and gains 0.38 e)", "closest_of_those_metals": "In–In at 2.87 Å, against 3.74 in the perfect film"}}, "search": "12 relaxations at neighbouring places, 12 NEBs and 11 saddles", "ionising": "It can give electrons to the conduction band. In r²SCAN the lowest such way found has its top 0.45 eV over the start. That is only an upper bound, and has no rate, since the band lies well over its true edge at this k-point.", "hops": "None with a converged saddle and its electrons trapped all the way was found within about 3.5 eV, which doesn't show that there is none."}], "note_on_the_runs": "A run of rough relaxations has up to four, with the time of all and the steps of the longest.", "run_times": ["rough r²SCAN relaxations of a search, in our DFT code, 18 runs (176 atoms): 217 to 624 s each on 8 vCPUs (AMD EPYC).", "rough r²SCAN bands, with their saddles and descents, in our DFT code, 116 runs (176 atoms): 88 to 2,001 s each on 8 vCPUs (AMD EPYC, Intel Xeon).", "rough r²SCAN relaxations of a search, in our DFT code, 3 runs (176 atoms): 621 to 875 s each on 4 vCPUs (AMD EPYC, Intel Xeon).", "r²SCAN saddle search and single point, in our DFT code, 4 runs (176 atoms): 349 to 468 s each on 8 vCPUs (AMD EPYC, Intel Xeon).", "single points in HSE06, DD-PBE0, HISS, with the search for lower states, in our DFT code, 6 runs (176 atoms): 40 to 86 s each on one H100.", "HSE06 saddle search and single point, in our DFT code, 3 runs (176 atoms): 36 to 60 s each on one H100.", "r²SCAN relaxation and single point, in our DFT code, 3 runs (176 atoms): 178 to 300 s each on 8 vCPUs (AMD EPYC).", "HSE06 relaxation and single point, in our DFT code, 3 runs (176 atoms): 24 to 43 s each on one H100.", "the whole cell's rough r²SCAN force constants, by finite differences, in our DFT code, 4 runs (176 atoms): 227 to 315 s each on one H100."]}